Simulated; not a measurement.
{"material": "Fm-3m RbI(110) on Fm-3m GeTe(110)", "family": "junctions of semiconductors and insulators", "design": {"substrate": "GeTe Fm-3m", "film": "RbI", "fit": 1}, "method": "One abrupt interface between two stoichiometric slabs in vacuum, at 0 K, with the film strained to the substrate. Indices are on the axes of each space group's standard setting. Each crystal was relaxed beforehand in r²SCAN+rVV10 in VASP. The learned potential PET-MAD ranked its faces and endings, and with D3 chose the arrangement, and but for magnetic metals and some other magnets set the film's thinning and inner displacements and each slab's far face, which DFT holds as they are. r²SCAN+rVV10 in our DFT code (PAW, 480 eV, dipole correction) relaxed up to 6 Å on each side of the interface, and the same atoms of each slab alone, for up to three pairs of endings. The values are those of the pair with the highest work of separation less the cost of its two cuts, which is the potential's less what the bare slabs gain in DFT. Band edges are those of the unstrained bulk crystals in HSE06, plus any spin–orbit shift from r²SCAN in VASP, lined up by the atoms' potentials in each slab's middle, and followed to the interface along any field there.", "check_against_measurements": {"summary": "The valence offsets were compared with published measurements on 103 pairs, whatever face was measured, and the conduction offsets on 40, many of them derived from measured gaps. They were 0.91 and 0.93 eV off (root mean square). Half of the valence offsets were within 0.38 eV, but 19 missed by over 1 eV, and the worst by 3.9 eV. Sorted afterwards, those with a face that is said to be made neutral by a partly filled plane, or with a warning of a field, did no better than predicting no change, and those with a gap of over 6 eV were about 1.2 eV off. The work and the dipole are unchecked. About a fifth of the library was added after this comparison: most of its magnets, ordered alloys and semimetals, every crystal of over 24 atoms, and those with Pr, Nd or a noble gas.", "properties": {"valence offset": {"bar": "missed, with a mean error in a change of 0.92 eV, against a bar of 0.35 and 1.76 for predicting no change", "least_change_taken_as_resolved": "0.95 eV"}, "conduction offset": {"bar": "missed, with a mean error in a change of 0.70 eV, against a bar of 0.35 and 1.42 for predicting no change", "least_change_taken_as_resolved": "0.95 eV"}}}, "known_limit": "Our DFT code often warns that a k-mesh, which is shifted off Γ, lacks the crystal's symmetry. For 107 bulk crystals with that warning, the HSE06 gaps were within 0.1 eV of VASP's. Its effect on the slabs is untested.", "warnings": ["Spin–orbit coupling may close or invert GeTe's gap, which these edges don't allow for, so they may be out by a few tenths of an eV.", "Nothing tests how far the two crystals would react in time, or whether this interface could be grown. Other faces, endings or oxygen contents can give very different values."], "substrate": {"formula": "GeTe", "space_group": "Fm-3m", "lattice_lengths_A": [5.945, 5.945, 5.945], "face": "(110)", "cells_in_the_ending": 1, "outer_planes_before_relaxing": "GeTe, GeTe at 2.1 Å", "on_the_relaxed_bare_face": "each element's outermost atom lies at a depth of 0.0 Å for Te and 0.3 Å for Ge", "hse06_gap_eV": 0.28, "r2scan_rvv10_gap_without_spin_orbit_coupling_eV": 0.12, "spin_orbit_coupling_included": true, "bare_ionisation_energy_eV": 4.54, "bare_electron_affinity_eV": 4.26}, "film": {"formula": "RbI", "space_group": "Fm-3m", "lattice_lengths_A": [7.315, 7.315, 7.315], "face": "(110)", "cells_in_the_ending": 1, "outer_planes_before_relaxing": "RbI, RbI at 2.6 Å", "on_the_relaxed_bare_face": "each element's outermost atom lies at a depth of 0.0 Å for I and 0.1 Å for Rb", "note": "The lattice lengths are the unstrained crystal's, and the bare levels the strained film's.", "hse06_gap_eV": 4.61, "r2scan_rvv10_gap_without_spin_orbit_coupling_eV": 4.42, "spin_orbit_coupling_included": true, "bare_ionisation_energy_eV": 5.92, "bare_electron_affinity_eV": 1.32}, "fit": "2 cells of RbI(110) on 3 of GeTe(110), with [001] along [1-1-2], in 75.0 Å² and 94 atoms; the film is strained by −0.5% and −0.5% in the plane and +0.4% along its normal", "values": {"valence_offset_eV": -2.09, "conduction_offset_eV": 2.24, "work_of_separation_J_per_m2": 0.25, "shortest_distance_across_A": 3.51, "interface_dipole_eV": -0.7, "alignment": "straddling (type I), with the lower conduction edge in GeTe and the higher valence edge in GeTe"}, "standard_errors": {}, "definitions": {"valence_offset_eV": "The film's valence edge less the substrate's.", "conduction_offset_eV": "The film's conduction edge less the substrate's.", "work_of_separation_J_per_m2": "The energy to part the interface into two relaxed slabs, with the film still strained.", "shortest_distance_across_A": "The shortest distance between an atom of the substrate and one of the film.", "interface_dipole_eV": "How far joining raises the film's levels against the substrate's, from where a common vacuum level puts them."}, "search": ["the learned potential PET-MAD, with D3's dispersion, relaxed 32 placings, and has a work of separation of 0.27 J/m² for this one", "GeTe ends, before relaxing and in one cell of its face, in GeTe, GeTe at 2.1 Å", "RbI ends, before relaxing and in one cell of its face, in RbI, RbI at 2.6 Å"], "other_endings": [], "bonding": "shortest distance across 3.51 Å (Rb–Te, the film's atom first); contacts within 1.17 times their covalent radii and 0.7 Å of both atoms' shortest: Rb–Te 2.7 per nm² at 3.51–3.68 Å, Rb–Ge 1.3 per nm² at 3.77 Å", "structure": {"cell_A": [[4.204, 5.945, 0.0], [-8.407, 5.945, 0.0], [0.0, 0.0, 53.76]], "symbols": "Ge Te Ge Te Ge Te Ge Te Ge Te Ge Te Ge Te Ge Te Ge Te Ge Te Ge Te Ge Te Ge Te Ge Te Ge Te Ge Te Ge Te Ge Te Ge Te Ge Te Ge Te Ge Te Ge Te Ge Te Ge Te Ge Te Ge Te Ge Te Ge Te Ge Te Ge Te Ge Te Ge Te Rb I Rb I Rb I Rb I Rb I Rb I Rb I Rb I Rb I Rb I Rb I Rb I Rb I Rb I", "substrate_atoms": 66, "positions_from_the_learned_potential_A": [[-4.2, 6.12, 7.31], [-4.2, 8.83, 7.02], [-2.1, 8.98, 8.9], [-2.1, 5.88, 9.15], [-4.2, 6.14, 11.43], [-4.2, 8.86, 11.35], [-2.1, 8.92, 13.38], [-2.1, 5.94, 13.38], [-4.2, 5.94, 15.48], [-4.2, 8.92, 15.48], [-2.1, 8.92, 17.59], [-2.1, 5.94, 17.59], [-4.2, 5.94, 19.69], [-4.2, 8.92, 19.69], [-2.1, 8.92, 21.79], [-2.1, 5.94, 21.79], [-4.2, 6.13, 23.75], [-4.21, 8.86, 23.83], [-2.14, 8.99, 26.16], [-2.13, 5.86, 26.09], [-4.18, 6.09, 28.01], [-4.17, 8.81, 28.08], [0.0, 0.17, 7.31], [0.0, 2.89, 7.02], [2.11, 3.04, 8.9], [-6.3, 5.88, 9.15], [0.0, 0.19, 11.43], [-0.0, 2.92, 11.35], [-6.31, 8.92, 13.38], [-6.31, 5.94, 13.38], [0.0, 0.0, 15.48], [0.0, 2.97, 15.48], [2.1, 2.97, 17.59], [-6.31, 5.94, 17.59], [0.0, 0.0, 19.69], [0.0, 2.97, 19.69], [2.1, 2.97, 21.79], [-6.31, 5.94, 21.79], [0.0, 0.17, 23.78], [0.0, 2.91, 23.84], [2.09, 3.04, 26.22], [-6.3, 5.88, 26.07], [0.01, 0.21, 27.87], [-0.03, 2.89, 28.1], [0.0, 6.12, 7.31], [0.0, 8.83, 7.02], [-2.1, 3.04, 8.9], [2.1, 5.88, 9.15], [0.0, 6.14, 11.43], [-0.0, 8.86, 11.35], [-2.1, 2.97, 13.38], [2.1, 5.94, 13.38], [0.0, 5.94, 15.48], [-0.0, 8.92, 15.48], [-2.1, 2.97, 17.59], [2.1, 5.94, 17.59], [0.0, 5.94, 19.69], [-0.0, 8.92, 19.69], [-2.1, 2.97, 21.79], [2.1, 5.94, 21.79], [0.01, 6.14, 23.75], [-0.01, 8.86, 23.81], [-2.05, 3.04, 26.17], [2.12, 5.87, 26.04], [-0.02, 6.1, 27.92], [-0.02, 8.81, 28.0], [-0.06, 8.06, 46.67], [-6.37, 8.06, 46.74], [-0.06, 3.6, 44.21], [2.04, 6.58, 44.21], [-4.27, 11.02, 41.58], [-2.17, 5.08, 41.58], [-0.07, 3.59, 38.98], [2.04, 6.56, 38.98], [-4.27, 11.02, 36.39], [-6.37, 8.05, 36.39], [-0.07, 3.6, 33.63], [2.04, 6.56, 33.77], [-4.48, 10.62, 31.27], [-6.53, 7.58, 31.34], [-4.27, 11.03, 46.67], [-2.17, 5.09, 46.74], [-4.26, 6.57, 44.21], [-2.16, 9.55, 44.21], [-0.07, 8.05, 41.58], [-6.37, 8.05, 41.58], [-4.27, 6.56, 38.98], [-2.17, 9.54, 38.98], [-0.07, 8.05, 36.39], [-2.17, 5.08, 36.39], [-4.23, 6.55, 33.79], [-2.19, 9.56, 33.88], [0.14, 8.49, 31.47], [-2.05, 5.59, 31.0]], "relaxed_positions_A": [[-4.2, 6.12, 7.31], [-4.2, 8.83, 7.02], [-2.1, 8.98, 8.9], [-2.1, 5.88, 9.15], [-4.2, 6.14, 11.43], [-4.2, 8.86, 11.35], [-2.1, 8.92, 13.38], [-2.1, 5.94, 13.38], [-4.2, 5.94, 15.48], [-4.2, 8.92, 15.48], [-2.1, 8.92, 17.59], [-2.1, 5.94, 17.59], [-4.2, 5.94, 19.69], [-4.2, 8.92, 19.69], [-2.1, 8.92, 21.79], [-2.1, 5.94, 21.79], [-4.21, 6.16, 23.75], [-4.21, 8.88, 23.83], [-2.16, 9.02, 26.17], [-2.12, 5.89, 26.09], [-4.19, 6.14, 28.01], [-4.17, 8.84, 28.08], [0.0, 0.17, 7.31], [0.0, 2.89, 7.02], [2.11, 3.04, 8.9], [-6.3, 5.88, 9.15], [0.0, 0.19, 11.43], [-0.0, 2.92, 11.35], [-6.31, 8.92, 13.38], [-6.31, 5.94, 13.38], [0.0, 0.0, 15.48], [0.0, 2.97, 15.48], [2.1, 2.97, 17.59], [-6.31, 5.94, 17.59], [0.0, 0.0, 19.69], [0.0, 2.97, 19.69], [2.1, 2.97, 21.79], [-6.31, 5.94, 21.79], [-0.0, 0.22, 23.77], [0.01, 2.94, 23.84], [2.08, 3.07, 26.24], [-6.3, 5.91, 26.07], [0.0, 0.27, 27.86], [-0.04, 2.94, 28.09], [0.0, 6.12, 7.31], [0.0, 8.83, 7.02], [-2.1, 3.04, 8.9], [2.1, 5.88, 9.15], [0.0, 6.14, 11.43], [-0.0, 8.86, 11.35], [-2.1, 2.97, 13.38], [2.1, 5.94, 13.38], [0.0, 5.94, 15.48], [0.0, 8.92, 15.48], [-2.1, 2.97, 17.59], [2.1, 5.94, 17.59], [0.0, 5.94, 19.69], [0.0, 8.92, 19.69], [-2.1, 2.97, 21.79], [2.1, 5.94, 21.79], [0.0, 6.17, 23.74], [0.0, 8.89, 23.81], [-2.06, 3.06, 26.18], [2.12, 5.9, 26.03], [-0.01, 6.14, 27.9], [-0.02, 8.85, 27.99], [-0.05, 8.04, 46.67], [-6.36, 8.05, 46.74], [-0.05, 3.59, 44.2], [2.05, 6.57, 44.21], [-4.26, 11.01, 41.58], [-2.16, 5.07, 41.58], [-0.06, 3.58, 38.98], [2.04, 6.55, 38.98], [-4.26, 11.01, 36.38], [-6.36, 8.04, 36.38], [-0.07, 3.59, 33.65], [2.05, 6.54, 33.79], [-4.47, 10.63, 31.29], [-6.5, 7.57, 31.29], [-4.26, 11.02, 46.67], [-2.16, 5.08, 46.74], [-4.25, 6.56, 44.2], [-2.15, 9.54, 44.21], [-0.06, 8.04, 41.58], [-6.36, 8.04, 41.58], [-4.26, 6.55, 38.98], [-2.16, 9.53, 38.98], [-0.06, 8.04, 36.38], [-2.16, 5.07, 36.38], [-4.22, 6.55, 33.79], [-2.18, 9.54, 33.87], [0.15, 8.44, 31.48], [-2.03, 5.55, 30.97]], "largest_force_eV_per_A": 0.025}, "run_times": ["structure search with the learned potential PET-MAD and D3 (94 atoms): 124 s on 16 vCPUs (AMD EPYC).", "r²SCAN+rVV10 potentials and edges of a bulk crystal in our DFT code, 2 runs (2 atoms): 3 s each on 16 vCPUs (AMD EPYC).", "HSE06 band edges of a bulk crystal in our DFT code, 2 runs (2 atoms): 5 s each on 16 vCPUs (AMD EPYC).", "r²SCAN+rVV10 relaxation of a slab in our DFT code, 3 runs (28 to 94 atoms): 23 to 285 s each on 16 vCPUs (AMD EPYC, Intel Xeon).", "r²SCAN+rVV10 single point of a slab in our DFT code, 3 runs (28 to 94 atoms): 29 to 153 s each on 16 vCPUs (AMD EPYC, Intel Xeon)."]}